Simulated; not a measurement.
{"material": "F-43m GaN(110) on R3m BaTiO₃(11-20)", "family": "junctions of semiconductors and insulators", "design": {"substrate": "BaTiO3 R3m", "film": "GaN F-43m", "fit": 1}, "method": "One abrupt interface between two stoichiometric slabs in vacuum, at 0 K, with the film strained to the substrate. Indices are on the axes of each space group's standard setting. Each crystal was relaxed beforehand in r²SCAN+rVV10 in VASP. The learned potential PET-MAD ranked its faces and endings, and with D3 chose the arrangement, and but for magnetic metals and some other magnets set the film's thinning and inner displacements and each slab's far face, which DFT holds as they are. r²SCAN+rVV10 in our DFT code (PAW, 480 eV, dipole correction) relaxed up to 6 Å on each side of the interface, and the same atoms of each slab alone, for up to three pairs of endings. The values are those of the pair with the highest work of separation less the cost of its two cuts, which is the potential's less what the bare slabs gain in DFT. Band edges are those of the unstrained bulk crystals in HSE06, plus any spin–orbit shift from r²SCAN in VASP, lined up by the atoms' potentials in each slab's middle, and followed to the interface along any field there.", "check_against_measurements": {"summary": "The valence offsets were compared with published measurements on 103 pairs, whatever face was measured, and the conduction offsets on 40, many of them derived from measured gaps. They were 0.91 and 0.93 eV off (root mean square). Half of the valence offsets were within 0.38 eV, but 19 missed by over 1 eV, and the worst by 3.9 eV. Sorted afterwards, those with a face that is said to be made neutral by a partly filled plane, or with a warning of a field, did no better than predicting no change, and those with a gap of over 6 eV were about 1.2 eV off. The work and the dipole are unchecked. About a fifth of the library was added after this comparison: most of its magnets, ordered alloys and semimetals, every crystal of over 24 atoms, and those with Pr, Nd or a noble gas.", "properties": {"valence offset": {"bar": "missed, with a mean error in a change of 0.92 eV, against a bar of 0.35 and 1.76 for predicting no change", "least_change_taken_as_resolved": "0.95 eV"}, "conduction offset": {"bar": "missed, with a mean error in a change of 0.70 eV, against a bar of 0.35 and 1.42 for predicting no change", "least_change_taken_as_resolved": "0.95 eV"}}}, "known_limit": "Our DFT code often warns that a k-mesh, which is shifted off Γ, lacks the crystal's symmetry. For 107 bulk crystals with that warning, the HSE06 gaps were within 0.1 eV of VASP's. Its effect on the slabs is untested.", "warnings": ["Nothing tests how far the two crystals would react in time, or whether this interface could be grown. Other faces, endings or oxygen contents can give very different values."], "caution": "Some of these results are doubtful; see the notes after them.", "substrate": {"formula": "BaTiO3", "space_group": "R3m", "lattice_lengths_A": [5.654, 5.654, 6.944], "face": "(11-20)", "cells_in_the_ending": 1, "outer_planes_before_relaxing": "O, BaTiO at 1.4 Å, O₂ at 2.8 Å (the cut goes through a plane of O₂, and leaves it partly filled, with O)", "on_the_relaxed_bare_face": "each element's outermost atom lies at a depth of 0.0 Å for O, 1.0 Å for Ba and 1.2 Å for Ti", "hse06_gap_eV": 3.67, "r2scan_rvv10_gap_without_spin_orbit_coupling_eV": 2.6, "spin_orbit_coupling_included": true, "bare_ionisation_energy_eV": 7.02, "bare_electron_affinity_eV": 3.35}, "film": {"formula": "GaN", "space_group": "F-43m", "lattice_lengths_A": [4.497, 4.497, 4.497], "face": "(110)", "cells_in_the_ending": 1, "outer_planes_before_relaxing": "GaN, GaN at 1.6 Å", "on_the_relaxed_bare_face": "each element's outermost atom lies at a depth of 0.0 Å for N and 0.2 Å for Ga", "note": "The lattice lengths are the unstrained crystal's, and the bare levels the strained film's.", "hse06_gap_eV": 3.0, "r2scan_rvv10_gap_without_spin_orbit_coupling_eV": 2.14, "spin_orbit_coupling_included": true, "bare_ionisation_energy_eV": 6.7, "bare_electron_affinity_eV": 3.69}, "fit": "3 cells of GaN(110) on 2 of BaTiO₃(11-20), with [1-1-2] along [1-102], in 45.3 Å² and 142 atoms; the film is strained by +3.0% and +2.7% in the plane and −1.3% along its normal", "values": {"valence_offset_eV": 1.75, "conduction_offset_eV": 1.08, "work_of_separation_J_per_m2": 1.28, "shortest_distance_across_A": 1.91, "interface_dipole_eV": 1.43, "alignment": "staggered (type II), with the lower conduction edge in BaTiO₃ and the higher valence edge in GaN"}, "standard_errors": {}, "definitions": {"valence_offset_eV": "The film's valence edge less the substrate's.", "conduction_offset_eV": "The film's conduction edge less the substrate's.", "work_of_separation_J_per_m2": "The energy to part the interface into two relaxed slabs, with the film still strained.", "shortest_distance_across_A": "The shortest distance between an atom of the substrate and one of the film.", "interface_dipole_eV": "How far joining raises the film's levels against the substrate's, from where a common vacuum level puts them."}, "search": ["the learned potential PET-MAD, with D3's dispersion, relaxed 32 placings, and has a work of separation of 1.31 J/m² for this one", "BaTiO₃ ends, before relaxing and in one cell of its face, in O, BaTiO at 1.4 Å, O₂ at 2.8 Å (the cut goes through a plane of O₂, and leaves it partly filled, with O)", "GaN ends, before relaxing and in one cell of its face, in GaN, GaN at 1.6 Å"], "other_endings": [], "bonding": "shortest distance across 1.91 Å (Ga–O, the film's atom first); contacts within 1.17 times their covalent radii and 0.7 Å of both atoms' shortest: Ga–O 4.4 per nm² at 1.91–1.93 Å, N–Ba 4.4 per nm² at 2.77–2.91 Å, Ga–Ba 2.2 per nm² at 3.28 Å", "structure": {"cell_A": [[0.015, 5.664, 0.0], [-8.003, 0.0, 0.0], [0.0, 0.0, 51.2]], "symbols": "O Ba Ti O O O Ba Ti O O O Ba Ti O O O Ba Ti O O O Ba Ti O O O Ba Ti O O O Ba Ti O O O Ba Ti O O O Ba Ti O O O Ba Ti O O O Ba Ti O O O Ba Ti O O O Ba Ti O O O Ba Ti O O Ga N Ga N Ga N Ga N Ga N Ga N Ga N Ga N Ga N Ga N Ga N Ga N Ga N Ga N Ga N Ga N Ga N Ga N Ga N Ga N Ga N Ga N Ga N Ga N Ga N Ga N Ga N Ga N Ga N Ga N Ga N Ga N Ga N Ga N Ga N Ga N", "substrate_atoms": 70, "positions_from_the_learned_potential_A": [[-2.03, 4.23, 6.57], [-0.0, 5.64, 7.6], [-2.0, 3.03, 7.82], [-0.04, 2.67, 7.74], [-2.03, 4.16, 9.23], [-2.04, 1.24, 9.08], [0.0, 2.82, 10.6], [-1.94, 0.08, 10.54], [-0.06, 5.61, 10.54], [-2.04, 1.34, 11.96], [-2.03, 4.17, 12.0], [0.01, 5.66, 13.39], [-1.95, 2.89, 13.39], [-0.06, 2.77, 13.39], [-2.03, 4.17, 14.79], [-2.04, 1.34, 14.82], [0.0, 2.83, 16.22], [-1.96, 0.05, 16.22], [-0.05, 5.6, 16.22], [-2.04, 1.34, 17.61], [-2.03, 4.17, 17.65], [0.01, 5.66, 19.05], [-1.95, 2.89, 19.05], [-0.06, 2.77, 19.05], [-2.03, 4.15, 20.42], [-2.03, 1.33, 20.52], [-0.02, 2.82, 21.86], [-1.92, 0.05, 21.95], [-0.04, 5.59, 21.93], [-2.1, 1.22, 23.35], [-2.1, 4.09, 23.18], [-7.83, 0.01, 24.97], [-1.92, 3.03, 24.7], [-0.19, 2.66, 24.51], [-1.91, 4.61, 25.69], [-6.03, 4.23, 6.57], [-4.01, 5.64, 7.6], [-6.0, 3.03, 7.82], [-4.04, 2.67, 7.74], [-6.03, 4.16, 9.23], [-6.05, 1.24, 9.08], [-4.0, 2.82, 10.6], [-5.95, 0.08, 10.54], [-4.06, 5.61, 10.54], [-6.04, 1.34, 11.96], [-6.03, 4.17, 12.0], [-3.99, 5.66, 13.39], [-5.96, 2.89, 13.39], [-4.06, 2.77, 13.39], [-6.03, 4.17, 14.79], [-6.04, 1.34, 14.82], [-4.0, 2.83, 16.22], [-5.96, 0.05, 16.22], [-4.05, 5.6, 16.22], [-6.04, 1.34, 17.61], [-6.03, 4.17, 17.65], [-3.99, 5.66, 19.05], [-5.96, 2.89, 19.05], [-4.06, 2.77, 19.05], [-6.04, 4.17, 20.47], [-6.05, 1.35, 20.51], [-3.96, 2.79, 21.83], [-5.96, 0.04, 21.84], [-4.1, 5.6, 21.88], [-6.02, 1.33, 23.36], [-5.99, 4.23, 23.37], [-4.0, 5.61, 24.73], [-5.87, 2.86, 24.54], [-4.01, 2.7, 24.77], [-6.43, 3.48, 26.11], [-2.25, 1.52, 44.42], [-1.4, 5.54, 44.63], [-2.11, 4.52, 43.15], [-1.42, 2.68, 43.11], [-2.12, 1.7, 41.51], [-4.1, 1.71, 41.53], [-2.1, 4.54, 39.97], [-1.43, 2.67, 39.97], [-2.11, 1.71, 38.4], [-4.1, 1.72, 38.4], [-7.44, 2.65, 36.83], [-1.43, 2.67, 36.83], [-2.11, 1.71, 35.26], [-1.42, 5.5, 35.26], [-2.1, 4.54, 33.69], [-1.43, 2.67, 33.69], [-2.1, 1.7, 32.11], [-4.09, 1.74, 32.15], [-2.11, 4.52, 30.55], [-1.43, 2.64, 30.53], [-2.08, 1.66, 28.9], [-4.08, 1.79, 29.04], [-2.2, 4.34, 27.54], [-1.41, 2.58, 27.35], [-7.57, 5.3, 44.42], [-6.74, 3.65, 44.63], [-7.45, 2.63, 43.15], [-6.76, 0.79, 43.11], [-7.44, 5.47, 41.51], [-1.43, 5.49, 41.53], [-7.44, 2.65, 39.97], [-6.77, 0.78, 39.97], [-7.43, 5.48, 38.4], [-1.42, 5.5, 38.4], [-4.78, 0.76, 36.83], [-6.77, 0.78, 36.83], [-7.43, 5.48, 35.26], [-6.76, 3.61, 35.26], [-7.44, 2.65, 33.69], [-6.77, 0.78, 33.69], [-7.44, 5.48, 32.11], [-1.42, 5.49, 32.11], [-7.45, 2.65, 30.56], [-6.77, 0.78, 30.55], [-7.45, 5.47, 28.95], [-1.41, 5.46, 28.96], [-7.47, 2.62, 27.48], [-6.75, 0.82, 27.43], [-4.91, 3.41, 44.42], [-4.08, 1.76, 44.63], [-4.79, 0.75, 43.15], [-4.08, 4.57, 43.11], [-4.78, 3.59, 41.51], [-6.77, 3.6, 41.53], [-4.78, 0.76, 39.97], [-4.09, 4.55, 39.97], [-4.77, 3.59, 38.4], [-6.76, 3.61, 38.4], [-2.1, 4.54, 36.83], [-4.09, 4.55, 36.83], [-4.77, 3.59, 35.26], [-4.1, 1.72, 35.26], [-4.78, 0.76, 33.69], [-4.09, 4.55, 33.69], [-4.78, 3.6, 32.12], [-6.76, 3.61, 32.13], [-4.78, 0.77, 30.62], [-4.1, 4.57, 30.58], [-4.81, 3.63, 28.96], [-6.78, 3.62, 29.01], [-4.94, 0.64, 27.82], [-4.07, 4.68, 27.53]], "relaxed_positions_A": [[-2.03, 4.23, 6.57], [-0.0, 5.64, 7.6], [-2.0, 3.03, 7.82], [-0.04, 2.67, 7.74], [-2.03, 4.16, 9.23], [-2.04, 1.24, 9.08], [0.0, 2.82, 10.6], [-1.94, 0.08, 10.54], [-0.06, 5.61, 10.54], [-2.04, 1.34, 11.96], [-2.03, 4.17, 12.0], [0.01, 5.66, 13.39], [-1.95, 2.89, 13.39], [-0.06, 2.77, 13.39], [-2.03, 4.17, 14.79], [-2.04, 1.34, 14.82], [0.0, 2.83, 16.22], [-1.96, 0.05, 16.22], [-0.05, 5.6, 16.22], [-2.04, 1.34, 17.61], [-2.03, 4.17, 17.65], [0.01, 5.66, 19.05], [-1.95, 2.89, 19.05], [-0.06, 2.77, 19.05], [-2.03, 4.16, 20.4], [-2.04, 1.33, 20.51], [-0.02, 2.82, 21.85], [-1.93, 0.05, 21.95], [-0.04, 5.6, 21.91], [-2.1, 1.22, 23.35], [-2.1, 4.1, 23.17], [-7.82, 0.02, 24.97], [-1.92, 3.03, 24.69], [-0.18, 2.67, 24.49], [-1.9, 4.62, 25.67], [-6.03, 4.23, 6.57], [-4.01, 5.64, 7.6], [-6.0, 3.03, 7.82], [-4.04, 2.67, 7.74], [-6.03, 4.16, 9.23], [-6.05, 1.24, 9.08], [-4.0, 2.82, 10.6], [-5.95, 0.08, 10.54], [-4.06, 5.61, 10.54], [-6.04, 1.34, 11.96], [-6.03, 4.17, 12.0], [-3.99, 5.66, 13.39], [-5.96, 2.89, 13.39], [-4.06, 2.77, 13.39], [-6.03, 4.17, 14.79], [-6.04, 1.34, 14.82], [-4.0, 2.83, 16.22], [-5.96, 0.05, 16.22], [-4.05, 5.6, 16.22], [-6.04, 1.34, 17.61], [-6.03, 4.17, 17.65], [-3.99, 5.66, 19.05], [-5.96, 2.89, 19.05], [-4.06, 2.77, 19.05], [-6.04, 4.17, 20.46], [-6.05, 1.35, 20.5], [-3.96, 2.8, 21.83], [-5.96, 0.05, 21.85], [-4.1, 5.6, 21.87], [-6.02, 1.33, 23.34], [-6.0, 4.24, 23.36], [-4.0, 5.62, 24.75], [-5.89, 2.87, 24.54], [-4.02, 2.71, 24.75], [-6.44, 3.5, 26.1], [-2.24, 1.52, 44.41], [-1.39, 5.54, 44.62], [-2.11, 4.52, 43.13], [-1.42, 2.68, 43.1], [-2.11, 1.7, 41.49], [-4.1, 1.72, 41.52], [-2.1, 4.54, 39.95], [-1.42, 2.67, 39.95], [-2.1, 1.71, 38.38], [-4.09, 1.72, 38.38], [-7.44, 2.65, 36.81], [-1.42, 2.67, 36.81], [-2.1, 1.71, 35.24], [-1.42, 5.5, 35.24], [-2.1, 4.54, 33.67], [-1.42, 2.67, 33.67], [-2.09, 1.7, 32.09], [-4.08, 1.74, 32.13], [-2.1, 4.52, 30.54], [-1.42, 2.65, 30.51], [-2.08, 1.66, 28.9], [-4.07, 1.79, 29.02], [-2.21, 4.33, 27.53], [-1.41, 2.57, 27.33], [-7.57, 5.3, 44.41], [-6.74, 3.65, 44.62], [-7.45, 2.63, 43.13], [-6.76, 0.79, 43.1], [-7.44, 5.47, 41.49], [-1.42, 5.49, 41.52], [-7.44, 2.65, 39.95], [-6.76, 0.78, 39.95], [-7.43, 5.48, 38.38], [-1.42, 5.5, 38.38], [-4.77, 0.76, 36.81], [-6.76, 0.78, 36.81], [-7.43, 5.48, 35.24], [-6.76, 3.61, 35.24], [-7.44, 2.65, 33.67], [-6.76, 0.78, 33.67], [-7.43, 5.48, 32.1], [-1.41, 5.49, 32.1], [-7.44, 2.65, 30.55], [-6.76, 0.78, 30.54], [-7.45, 5.47, 28.94], [-1.4, 5.46, 28.93], [-7.47, 2.62, 27.47], [-6.74, 0.83, 27.4], [-4.9, 3.41, 44.41], [-4.07, 1.76, 44.62], [-4.79, 0.75, 43.13], [-4.08, 4.57, 43.1], [-4.77, 3.59, 41.49], [-6.76, 3.6, 41.52], [-4.77, 0.76, 39.95], [-4.09, 4.55, 39.95], [-4.77, 3.59, 38.38], [-6.76, 3.61, 38.38], [-2.1, 4.54, 36.81], [-4.09, 4.55, 36.81], [-4.77, 3.59, 35.24], [-4.09, 1.72, 35.24], [-4.77, 0.76, 33.67], [-4.09, 4.55, 33.67], [-4.77, 3.6, 32.11], [-6.76, 3.61, 32.11], [-4.77, 0.77, 30.61], [-4.09, 4.57, 30.56], [-4.8, 3.63, 28.95], [-6.77, 3.63, 29.0], [-4.94, 0.63, 27.82], [-4.08, 4.67, 27.5]], "largest_force_eV_per_A": 0.06}, "notes_on_the_results": {"warnings": ["BaTiO₃'s bare levels, and so the dipole, are those of its partly filled plane, and may be far from a real surface's. So may the line-up, where the crystals hardly bond."]}, "run_times": ["structure search with the learned potential PET-MAD and D3 (142 atoms): 272 s on 16 vCPUs (Intel Xeon).", "r²SCAN+rVV10 potentials and edges of a bulk crystal in our DFT code, 2 runs (2 to 5 atoms): 6 to 8 s each on 16 vCPUs (AMD EPYC, Intel Xeon).", "HSE06 band edges of a bulk crystal in our DFT code, 2 runs (2 to 5 atoms): 4 to 6 s each on 16 vCPUs (AMD EPYC).", "r²SCAN+rVV10 relaxation of a slab in our DFT code, 3 runs (70 to 142 atoms): 54 to 352 s each on 16 vCPUs (Intel Xeon).", "r²SCAN+rVV10 single point of a slab in our DFT code, 3 runs (70 to 142 atoms): 52 to 241 s each on 16 vCPUs (Intel Xeon)."]}